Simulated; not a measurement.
{"formula": "Pt2AuGe4", "space_group": "R-3m", "property": "Bader charges", "method": {"name": "r²SCAN, with Bader's analysis of the density", "program": "our DFT code", "known_error": "In our tests on over 100 crystals, our DFT code's and VASP's mean charges of an element differed by 0.01 e in the median, and by about 0.3 e at most, in perchlorates, where our DFT code's match a calculation with all the electrons."}, "notes": ["Sites are numbered by element in the order of the structure's list, and are given only where an element's atoms differ by 0.05 e or more.", "A Bader charge is not an oxidation state: in a salt it's usually smaller, and in an alloy it also counts how the atoms share the space.", "Our own script averages the atoms' charges, and gives any maximum of the density on a bond between two like atoms of a non-metal or metalloid to those atoms.", "Electrons between the atoms, as in an electride, count as an atom's unless the density has a maximum there.", "The values leave out spin–orbit coupling."], "values": {"mean_charges_e": {"Pt": -0.91, "Au": -0.4, "Ge": 0.56}, "charges_of_unlike_sites_e": {"Ge1": 0.62, "Ge2": 0.49}, "mean_basin_volumes_Å3": {"Pt": 21.0, "Au": 22.6, "Ge": 16.1}}, "structure": {"cell": {"a": 4.095, "c": 26.62}, "sites": [["Pt", "6c", 0, 0, 0.1023], ["Au", "3a", 0, 0, 0], ["Ge", "6c", 0, 0, 0.1988], ["Ge", "6c", 0, 0, 0.3897]], "relaxed_in": "r²SCAN", "starting_structure": "a guess, made by putting other elements into a known structure and scaling its cell"}, "ground_state": {"method": "r²SCAN", "program": "our DFT code", "energy_above_hull_meV_per_atom": 61, "magnetic_order": "none"}, "run_times": {"this_property": ["Our DFT code, r²SCAN single point with Bader charges (7 atoms, 722 k-points): 29 s on 4 vCPUs (Intel Xeon)."]}}